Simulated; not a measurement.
{"series": "The size of As on a site of Ga in crystals with a gap, at the charge 0", "what_changes": "the host", "about": "These values are gathered from the members' own records, and the series may have further members that aren't given here. A pair of members is compared in the methods that have both. The methods disagree on it if two put it in opposite orders, each by more than any stated margin, and it's otherwise too close to tell if one is within that margin. Signs are counted likewise. A percentage is null where the mean size is within the margin. Agreement between methods doesn't show that they're right.", "quantities": [{"quantity": "the relaxation volume, in Å³", "methods_and_checks": ["Plane-wave PAW DFT, from supercells' stresses, with each method on its own lattice. Against measurements, and as a share of their mean size, HSE06 missed the volumes of 12 dopants in Si, Ge, GaAs and diamond by 20% on average, the pressure shifts of 16 levels in Si, Ge, GaAs and InP by 19%, and the traceless dipoles of 6 defects in Si and diamond by 26%, with every clear sign right. Most of those levels' shifts are largely the band's own. No other host was checked, and so no oxide or nitride."], "members": [{"member": "In0.5Ga0.5As ordered in (001) planes", "HSE06": 11.7, "DD-r²SCAN": 12.2, "r²SCAN": 12.3}, {"member": "wurtzite GaN", "HSE06": 5.8, "DD-r²SCAN": 5.8, "r²SCAN": 6.1}, {"member": "zinc-blende GaAs", "HSE06": 10.9, "DD-r²SCAN": 11.2, "r²SCAN": 11.5}, {"member": "zinc-blende GaP", "HSE06": 8.9, "DD-r²SCAN": 9.1, "r²SCAN": 9.2}, {"member": "β-Ga2O3", "HSE06": 9.1, "DD-r²SCAN": 9.3, "r²SCAN": 9.0}], "agreement": {"margin": 0.7, "all methods": {"on_each_member's_sign": {"agree": 5, "disagree": 0}, "on_each_pair's_order": {"agree": 9, "disagree": 0, "too_close_to_tell": 1}}, "DD-r²SCAN against HSE06": {"on_each_member's_sign": {"agree": 5, "disagree": 0}, "on_each_pair's_order": {"agree": 9, "disagree": 0, "too_close_to_tell": 1}, "mean_difference": 0.24, "mean_absolute_difference_as_percent_of_the_mean_size": 2.6, "mean_absolute_difference_in_changes_between_members_as_percent_of_their_mean_size": 8.0}, "r²SCAN against HSE06": {"on_each_member's_sign": {"agree": 5, "disagree": 0}, "on_each_pair's_order": {"agree": 9, "disagree": 0, "too_close_to_tell": 1}, "mean_difference": 0.34, "mean_absolute_difference_as_percent_of_the_mean_size": 4.1, "mean_absolute_difference_in_changes_between_members_as_percent_of_their_mean_size": 12.3}}}]}